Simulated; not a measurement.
{"formula": "Y2PdAu3", "space_group": "Pmm2", "property": "plasma frequency and Fermi velocity", "method": {"name": "r²SCAN", "program": "The DFT code and BoltzTraP2 26.3.1", "known_error": "In our tests on 28 metals, its plasma frequencies missed the measured ones by 13% in the median and were mostly too high, most of all in the magnets Fe and FeSn, at 1.7 and 2.6 times the measured."}, "notes": ["BoltzTraP2 interpolated the bands from 280 irreducible k-points. The sums over the Fermi surface are at 300 K, without spin–orbit coupling. The plasma frequency is Drude's, unscreened. All electrons are taken to have one mean free path λ, which isn't calculated. Correlations that make electrons heavier are left out."], "caution": "The crystal's structure or ground state is in some doubt; see the notes after the results.", "structure": {"cell": {"a": 3.534, "b": 4.145, "c": 8.867}, "sites": [["Y", "1a", 0, 0, 0], ["Y", "1b", 0, 0.5, 0.4768], ["Pd", "1c", 0.5, 0, 0.3435], ["Au", "1c", 0.5, 0, 0.6443], ["Au", "1d", 0.5, 0.5, 0.1525], ["Au", "1d", 0.5, 0.5, 0.8421]], "relaxed_in": "r²SCAN", "starting_structure": "a guess, made by putting other elements into a known structure and scaling its cell"}, "values": {"plasma_frequency_eV": 4.97, "rms_fermi_velocity_1e5_m_per_s": 6.27, "resistivity_times_mean_free_path_1e-16_ohm_m2": 13.3, "lowest_plasma_frequency_eV": 4.56, "highest_plasma_frequency_eV": 5.25, "resistivity_times_mean_free_path_along_best_axis_1e-16_ohm_m2": 11.9, "resistivity_times_mean_free_path_along_worst_axis_1e-16_ohm_m2": 16.0}, "ground_state": {"method": "r²SCAN", "program": "dft", "energy_above_hull_meV_per_atom": 102, "magnetic_order": "none"}, "notes_on_the_results": {"notes": ["The plasma frequency is 5.25 eV along c, 5.06 along b and 4.56 along a, with a root mean square of 4.97. On their own k-mesh, these sums have 0.52 states per eV and atom at the Fermi level.", "The resistivity times λ is 11.9 × 10⁻¹⁶ Ω m² along b, 12.7 along c and 16.0 along a, with a harmonic mean of 13.3.", "The remaining notes are on the crystal's structure and ground state.", "The crystal's relaxation moved far from the starting structure."]}, "run_times": {"this_property": ["r²SCAN single point with band energies (6 atoms, 336 k-points, bands at 112 k-points): 21 s on 4 vCPUs (AMD EPYC).", "r²SCAN single point with band energies, 2 runs (6 atoms, 336 k-points): 12 s (bands at 280 k-points) and 19 s (bands at 320 k-points) on 16 vCPUs (AMD EPYC).", "BoltzTraP2, band interpolation and Boltzmann transport, 2 runs (6 atoms): 8 s (6 bands, 112 irreducible k-points) and 8 s (7 bands, 280 irreducible k-points) on 4 vCPUs (AMD EPYC).", "Together these used 11 vCPU-minutes."]}}